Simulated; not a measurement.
{"property": "segregation of a dopant, solute or vacancy to a planar fault", "host": "NiAl", "host_structure": "B2", "fault": "antiphase boundary on (1 1 2), with a shift of 1/2[1 1 -1]", "guest": "Pt on a site of Ni", "series": ["Guests on sites of Ni at the antiphase boundary on (1 1 2), with a shift of 1/2[1 1 -1] in B2 NiAl"], "definition": "A segregation energy is that of the cell with the guest at a site, less that with it at the reference, 12.3 Å from the fault's middle. A negative one means that the fault binds the guest.", "method": "r²SCAN, with plane waves and PAW, in a fixed periodic cell of 168 sites, in which the faults lie 25 Å apart and the guest 8.1 Å from its images. The learned potential PET-MAD, which knows no charge, relaxed 15 starts, with the guest or its neighbours pushed off each site. r²SCAN relaxed every atom, from each ideal site, keeping each start's symmetry. The plane waves faded out smoothly about a cutoff of 570 eV, with Gaussian smearing of 0.2 eV, and energies are taken to zero width. It was relaxed on 3×3×1 k-points, and its energy is on 9×7×2. The DFT code's search for lower electronic states ran on each final structure, on the coarser mesh, and included magnetic ones. PBEsol and RPBE repeated the main sites as single points on r²SCAN's structures, at 360 and 360 eV. The structures were scaled by 0.999 for PBEsol and 1.018 for RPBE, which brings the pure host to that functional's own volume. There is no spin–orbit coupling, and no vibration or temperature. Neighbours are listed out to 3.03 Å, or to 1.22 times the nearest one's distance if that is more.", "known_errors": "These segregation energies haven't been checked against measurements. Wider or longer cells, or denser k-meshes, moved the energies of ten substitutional solutes in nonmagnetic elemental metals by 0.005 eV (5%) on average, and at most by 0.02. Larger cells weren't tried in compounds. A search with three times the starts and no symmetry changed one of 13 cases drawn at random, none of them an interstitial, by over 0.01 eV. That was Ni in TiN, by 0.06, which can leave its site in several directions. A metal's expansion is an estimate, corrected by the finer mesh's stress and a guessed stiffness, and can differ by 0.05 Å from its relaxed structure's.", "segregation_energy_on_the_site_nearest_the_fault's_middle_eV": {"r2SCAN": -0.338, "PBEsol": -0.341, "RPBE": -0.303}, "agreement": "The methods agree on the sign. They span 0.038, or 12% of their mean size.", "sites": [{"height_ang": -0.52, "segregation_energy_eV": {"r2SCAN": -0.338, "PBEsol": -0.341, "RPBE": -0.303}, "r2SCAN": {"without_the_guest": {"neighbours_ang": "2 Al at 2.458, 1 Al at 2.471, 1 Al at 2.496, 1 Ni at 2.552, 1 Al at 2.602, 2 Ni at 2.605, 2 Al at 2.738, 1 Ni at 2.805, 1 Al at 2.982", "bader_charge_e": -1.52}, "neighbours_ang": "2 Al at 2.542, 1 Al at 2.547, 1 Al at 2.560, 1 Al at 2.643, 1 Ni at 2.663, 2 Al at 2.721, 2 Ni at 2.723, 1 Ni at 2.863, 1 Al at 3.008, 2 Ni at 3.014", "move_off_the_site_ang": 0.0, "bader_charge_e": -2.87, "segregation_on_the_coarser_mesh_eV": -0.341}}, {"height_ang": -1.81, "segregation_energy_eV": {"r2SCAN": -0.057, "PBEsol": -0.051, "RPBE": -0.056}, "r2SCAN": {"without_the_guest": {"neighbours_ang": "3 Al at 2.423, 1 Al at 2.448, 2 Al at 2.476, 1 Al at 2.513, 1 Ni at 2.552, 2 Ni at 2.800, 1 Ni at 2.851", "bader_charge_e": -1.92}, "neighbours_ang": "2 Al at 2.507, 1 Al at 2.532, 1 Al at 2.552, 3 Al at 2.572, 1 Ni at 2.643, 2 Ni at 2.837, 1 Ni at 2.957, 2 Ni at 3.004, 1 Al at 3.012", "move_off_the_site_ang": 0.1, "bader_charge_e": -3.01, "segregation_on_the_coarser_mesh_eV": -0.058}}, {"height_ang": -2.9, "segregation_energy_eV": {"r2SCAN": -0.048}, "r2SCAN": {"without_the_guest": {"neighbours_ang": "1 Al at 2.462, 1 Al at 2.468, 2 Al at 2.483, 3 Al at 2.491, 1 Al at 2.513, 2 Ni at 2.800, 1 Ni at 2.805, 1 Ni at 2.880, 2 Ni at 2.900", "bader_charge_e": -1.84}, "neighbours_ang": "1 Al at 2.530, 2 Al at 2.561, 4 Al at 2.566, 1 Al at 2.582, 2 Ni at 2.800, 1 Ni at 2.807, 1 Ni at 2.874, 2 Ni at 2.891", "move_off_the_site_ang": 0.02, "segregation_on_the_coarser_mesh_eV": -0.055}}, {"height_ang": -11.11, "segregation_energy_eV": {"r2SCAN": 0.004}, "r2SCAN": {"without_the_guest": {"neighbours_ang": "6 Al at 2.479, 2 Al at 2.482, 5 Ni at 2.864, 1 Ni at 2.869", "bader_charge_e": -1.94}, "neighbours_ang": "2 Al at 2.546, 5 Al at 2.556, 1 Al at 2.559, 4 Ni at 2.862, 1 Ni at 2.871, 1 Ni at 2.876", "move_off_the_site_ang": 0.0, "bader_charge_e": -3.08, "segregation_on_the_coarser_mesh_eV": 0.006}}, {"height_ang": -12.29, "role": "the reference", "stands_at_eV": 0.0, "r2SCAN": {"without_the_guest": {"neighbours_ang": "8 Al at 2.480, 6 Ni at 2.864", "bader_charge_e": -1.94}, "neighbours_ang": "2 Al at 2.546, 6 Al at 2.557, 4 Ni at 2.861, 2 Ni at 2.872", "move_off_the_site_ang": 0.0, "bader_charge_e": -3.09}}], "relaxation_volume_at_the_reference_from_the_cell's_pressure_r2SCAN_ang3": 5.8, "clean_fault_r2SCAN": {"energy_mJ_per_m2": 826, "expansion_along_the_normal_ang": 0.14, "volume_for_each_site_ang3": 11.81}, "perfect_crystal_r2SCAN": {"space_group": "Pm-3m (221)", "unstrained_cell_to_which_the_indices_refer": {"a_ang": 2.864, "b_ang": 2.864, "c_ang": 2.864, "alpha": 90.0, "beta": 90.0, "gamma": 90.0}, "bulk_modulus_at_fixed_shape_and_sites_GPa": 176}, "structures_r2SCAN": {"about": "The atoms are those nearest the guest, in Å from it, with z along the fault's normal.", "cell_ang": [[8.1, 0.0, 0.0], [0.0, 9.921, 0.0], [-2.025, -2.5, 24.695]], "at_a_height_of_-0.52_ang": ["Pt 0.000 0.000 0.000", "Al -2.065 -0.653 -1.329", "Al 2.066 -0.653 -1.329", "Al 0.000 -2.543 -0.143", "Al 0.000 2.556 -0.134", "Al 0.001 0.962 -2.462", "Ni 0.000 -0.687 2.573", "Al -2.023 -1.283 1.291", "Al 2.023 -1.284 1.291", "Ni 2.103 1.241 1.205", "Ni -2.103 1.241 1.204", "Ni 0.001 -1.536 -2.416", "Al 0.000 1.769 2.433", "Ni -2.024 1.814 -1.303", "Ni 2.025 1.814 -1.303", "Ni 2.032 -3.154 -1.326", "Ni -2.030 -3.155 -1.326", "Al 0.000 -3.183 2.440", "Ni 4.051 -0.011 -0.032", "Al 2.033 0.234 3.587", "Al -2.034 0.234 3.587", "Ni -2.026 0.155 -3.631", "Ni 2.027 0.154 -3.630", "Ni 0.001 3.442 -2.408", "Al 2.040 3.688 1.285", "Al -2.039 3.688 1.285", "Ni -2.031 -3.746 1.159", "Ni 2.031 -3.746 1.159"], "at_the_reference": ["Pt 0.000 0.000 0.000", "Al 0.000 -2.546 -0.001", "Al 0.000 2.546 0.001", "Al -2.082 0.858 1.209", "Al 2.082 -0.858 -1.209", "Al -2.082 -0.858 -1.209", "Al 2.082 0.858 1.209", "Al 0.000 0.845 -2.416", "Al 0.000 -0.845 2.416", "Ni -2.026 1.644 -1.176", "Ni 2.026 -1.644 1.176", "Ni -2.027 -1.644 1.175", "Ni 2.027 1.644 -1.175", "Ni 0.000 -1.657 -2.346", "Ni 0.000 1.657 2.346", "Ni 4.050 0.000 0.000", "Ni 0.000 3.309 -2.350", "Ni 0.000 -3.309 2.350", "Ni -2.030 -3.322 -1.181", "Ni 2.030 3.322 1.181", "Ni -2.031 3.323 1.181", "Ni 2.031 -3.323 -1.181", "Ni -2.031 -0.012 -3.530", "Ni -2.030 0.012 3.530", "Ni 2.030 -0.012 -3.530", "Ni 2.031 0.012 3.530"]}, "run_times": ["r²SCAN relaxation of the perfect crystal, in the DFT code (2 atoms): 16 s on 8 vCPUs (AMD EPYC).", "a search of a boundary's structures on the learned potential PET-MAD (42 atoms): 54 s on 16 vCPUs (AMD EPYC).", "r²SCAN relaxation of a fault, with single points of it and of the perfect crystal, in the DFT code (42 atoms): 952 s on 16 vCPUs (AMD EPYC).", "a search of a guest's sites and forms on the learned potential PET-MAD (168 atoms): 60 s on 16 vCPUs (AMD EPYC).", "r²SCAN runs of the wide cell without a guest, in the DFT code, 2 runs (168 atoms): 805 to 1,525 s each on 16 vCPUs (Intel Xeon 6975P-C, Intel Xeon Platinum 8259CL).", "r²SCAN relaxation and single point of a guest at one site, in the DFT code, 5 runs (168 atoms): 981 to 2,157 s each on 32 vCPUs (AMD EPYC, Intel Xeon).", "PBEsol search for the perfect crystal's volume, in the DFT code (2 atoms): 5 s on 8 vCPUs (AMD EPYC).", "PBEsol single points on r²SCAN's structures, in the DFT code, 3 runs (168 atoms): 872 to 1,881 s each on 16 vCPUs (Intel Xeon, Intel Xeon 6975P-C).", "RPBE search for the perfect crystal's volume, in the DFT code (2 atoms): 7 s on 8 vCPUs (AMD EPYC).", "RPBE single points on r²SCAN's structures, in the DFT code (168 atoms): 410 s on 16 vCPUs (AMD EPYC).", "RPBE single points on r²SCAN's structures, in the DFT code, 2 runs (168 atoms): 27 to 28 s each on one H100."]}